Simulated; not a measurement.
{"material": "P-3m1 Sb₂Te(0001) on F-43m SiC(110)", "family": "metals on semiconductors and insulators", "design": {"substrate": "SiC", "film": "Sb2Te", "fit": 1}, "method": "One abrupt interface between two stoichiometric slabs in vacuum, at 0 K, with the film strained to the substrate. Indices are on the axes of each space group's standard setting. Each crystal was relaxed beforehand in r²SCAN+rVV10 in VASP. The learned potential PET-MAD ranked its faces and endings, and with D3 chose the arrangement, and but for magnetic metals and some other magnets set the film's thinning and inner displacements and each slab's far face, which DFT holds as they are. r²SCAN+rVV10 in our DFT code (PAW, 480 eV, dipole correction) relaxed up to 6 Å on each side of the interface, and the same atoms of each slab alone, for up to three pairs of endings. The values are those of the pair with the highest work of separation less the cost of its two cuts, which is the potential's less what the bare slabs gain in DFT. Band edges are those of the unstrained bulk crystals in HSE06, plus any spin–orbit shift from r²SCAN in VASP, lined up by the atoms' potentials in each slab's middle, and followed to the interface along any field there.", "check_against_measurements": {"summary": "The barriers were compared with published measurements on 249 pairs, whatever face was measured and with a pair's two barriers related by its measured gap, and were 0.45 eV off for electrons and 0.53 for holes (root mean square), with the largest misses on wide gaps. Their differences between two substrates under one metal beat predicting none, though for electrons only narrowly without the gaps of over 5 eV, but those between two metals on one substrate didn't: they were 0.44 eV off against 0.38, though 70% of those measured at 0.2 eV or more had the right sign. The works were compared with those of 62 pairs, mostly from liquid drops on ceramics or glass and then raised by 28% (the median by which the solid metals' calculated surface energies exceed their liquids' measured surface tensions), and were 0.76 J/m² too high on average, most of all on nitrides, SiC and diamond, and their differences were worse than predicting none (1.04 against 0.54 J/m²). The dipole is unchecked. Where two metals' barriers were calculated to differ by 0.65 eV or more, the measured difference was typically a third of that, so a ranking of metals is the calculation's, and may not hold in real contacts. The 25 electron barriers that were calculated at 0.6 eV or less, with 1.5 eV or more for holes, were 0.5 eV too low on average. About a fifth of the library was added after this comparison: most of its magnets, ordered alloys and semimetals, every crystal of over 24 atoms, and those with Pr, Nd or a noble gas. Eleven electron barriers with those metals, seven of them Cr's, were then 0.77 eV off, or 0.43 without Cr on BN, which was 2.2 eV too low. Three more were stopped unfinished.", "properties": {"electron barrier": {"bar": "missed, with an error in a change of substrate of 0.63 eV, against a bar of 0.40 and 1.31 for predicting no change", "least_change_taken_as_resolved": "0.65 eV"}, "hole barrier": {"bar": "missed, with an error in a change of substrate of 0.80 eV, against a bar of 0.40 and 1.71 for predicting no change", "least_change_taken_as_resolved": "0.8 eV"}}, "failed": {"a barrier's change between two metals on one substrate": "an error of 0.44 eV, against a bar of 0.40 and 0.38 for predicting no change", "work of separation": "an error in a change of 1.04 J/m², against a bar of 0.45 and 0.54 for predicting no change"}}, "known_limit": "Against measurements of liquid metals on crystals with a gap, this method's works of separation did worse than predicting no change. They are those of ideal, clean faces, and can be many times the measured ones, above all on diamond, SiC and nitrides. Our DFT code often warns that a k-mesh, which is shifted off Γ, lacks the crystal's symmetry. For 107 bulk crystals with that warning, the HSE06 gaps were within 0.1 eV of VASP's. Its effect on the slabs is untested.", "warnings": ["Nothing tests how far the two crystals would react in time, or whether this interface could be grown. Other faces, endings or oxygen contents can give very different values."], "caution": "Some of these results are doubtful; see the notes after them.", "substrate": {"formula": "SiC", "space_group": "F-43m", "lattice_lengths_A": [4.35, 4.35, 4.35], "face": "(110)", "cells_in_the_ending": 1, "outer_planes_before_relaxing": "SiC, SiC at 1.5 Å", "on_the_relaxed_bare_face": "each element's outermost atom lies at a depth of 0.0 Å for C and 0.2 Å for Si", "hse06_gap_eV": 2.22, "r2scan_rvv10_gap_without_spin_orbit_coupling_eV": 1.68, "spin_orbit_coupling_included": false, "bare_ionisation_energy_eV": 6.72, "bare_electron_affinity_eV": 4.5}, "film": {"formula": "Sb2Te", "space_group": "P-3m1", "lattice_lengths_A": [4.316, 4.316, 17.768], "face": "(0001)", "cells_in_the_ending": 1, "outer_planes_before_relaxing": "Sb, Sb at 1.5 Å", "on_the_relaxed_bare_face": "each element's outermost atom lies at a depth of 0.0 Å for Sb and 7.8 Å for Te", "note": "The lattice lengths are the unstrained crystal's, and the bare levels the strained film's.", "bare_work_function_eV": 4.53}, "fit": "4 cells of Sb₂Te(0001) on 5 of SiC(110), with [11-20] along [001], in 66.9 Å² and 156 atoms; the film is strained by +2.9% and +0.8% in the plane and −2.5% along its normal", "values": {"electron_barrier_eV": 0.4, "hole_barrier_eV": 1.82, "work_of_separation_J_per_m2": 1.24, "shortest_distance_across_A": 2.2, "interface_dipole_eV": -0.37}, "standard_errors": {}, "definitions": {"electron_barrier_eV": "The substrate's conduction edge less the Fermi level.", "hole_barrier_eV": "The Fermi level less the substrate's valence edge.", "work_of_separation_J_per_m2": "The energy to part the interface into two relaxed slabs, with the film still strained.", "shortest_distance_across_A": "The shortest distance between an atom of the substrate and one of the film.", "interface_dipole_eV": "How far joining raises the film's levels against the substrate's, from where a common vacuum level puts them."}, "search": ["the learned potential PET-MAD, with D3's dispersion, relaxed 32 placings of 2 pairs of endings, and has a work of separation of 1.25 J/m² for this one", "SiC ends, before relaxing and in one cell of its face, in SiC, SiC at 1.5 Å", "Sb₂Te ends, before relaxing and in one cell of its face, in Sb, Sb at 1.5 Å"], "other_endings": ["in the same DFT with Sb₂Te ending in Te, Sb at 1.7 Å, which ranks 0.49 J/m² behind: electron barrier 0.71 eV, hole barrier 1.51 eV, dipole −0.54 eV and work of separation 0.75 J/m², with a bare work function of 4.66 eV for Sb₂Te and Te–C nearest across (its joined cell's furthest atom, of Sb, moved 2.26 Å; less sure, for states deep in a bare slab's gap and a rearranged joined cell)"], "bonding": "shortest distance across 2.20 Å (Sb–C, the film's atom first); contacts within 1.17 times their covalent radii and 0.7 Å of both atoms' shortest: Sb–C 6.0 per nm² at 2.20–2.50 Å, Sb–Si 9.0 per nm² at 2.64–2.89 Å", "structure": {"cell_A": [[0.0, 4.35, 0.0], [-15.381, 0.0, 0.0], [0.0, 0.0, 48.0]], "symbols": "Si C Si C Si C Si C Si C Si C Si C Si C Si C Si C Si C Si C Si C Si C Si C Si C Si C Si C Si C Si C Si C Si C Si C Si C Si C Si C Si C Si C Si C Si C Si C Si C Si C Si C Si C Si C Si C Si C Si C Si C Si C Si C Si C Si C Si C Si C Si C Si C Si C Si C Si C Si C Si C Si C Si C Si C Si C Si C Si C Si C Te Sb Te Sb Te Sb Sb Sb Sb Te Sb Te Sb Te Sb Sb Sb Sb Te Sb Te Sb Te Sb Sb Sb Sb Te Sb Te Sb Te Sb Sb Sb Sb", "substrate_atoms": 120, "positions_from_the_learned_potential_A": [[-10.77, 1.95, 7.39], [-12.31, 1.13, 7.15], [-12.31, 0.0, 8.62], [-10.77, 3.29, 8.66], [-10.77, 2.17, 10.23], [-12.31, 1.08, 10.2], [-12.31, 0.0, 11.74], [-10.77, 3.27, 11.75], [-10.77, 2.18, 13.28], [-12.3, 1.09, 13.28], [-12.3, 0.0, 14.82], [-10.77, 3.26, 14.82], [-10.77, 2.18, 16.36], [-12.3, 1.09, 16.36], [-12.3, 0.0, 17.89], [-10.77, 3.26, 17.89], [-10.76, 2.16, 19.43], [-12.3, 1.08, 19.42], [-12.31, 4.33, 20.94], [-10.76, 3.24, 20.97], [-10.77, 2.13, 22.49], [-12.31, 1.1, 22.44], [-12.34, 4.33, 23.91], [-10.83, 3.22, 24.01], [-7.69, 1.95, 7.39], [-9.23, 1.13, 7.15], [-9.23, 0.0, 8.62], [-7.69, 3.29, 8.66], [-7.69, 2.17, 10.23], [-9.23, 1.08, 10.2], [-9.23, 0.0, 11.74], [-7.69, 3.27, 11.75], [-7.69, 2.18, 13.28], [-9.23, 1.09, 13.28], [-9.23, 0.0, 14.82], [-7.69, 3.26, 14.82], [-7.69, 2.18, 16.36], [-9.23, 1.09, 16.36], [-9.23, 0.0, 17.89], [-7.69, 3.26, 17.89], [-7.69, 2.17, 19.43], [-9.23, 1.08, 19.45], [-9.23, 4.33, 20.99], [-7.69, 3.24, 20.98], [-7.69, 2.13, 22.51], [-9.22, 1.02, 22.6], [-9.23, 4.17, 24.14], [-7.62, 3.2, 24.05], [-4.62, 1.95, 7.39], [-6.15, 1.13, 7.15], [-6.15, 0.0, 8.62], [-4.62, 3.29, 8.66], [-4.62, 2.17, 10.23], [-6.15, 1.08, 10.2], [-6.15, 0.0, 11.74], [-4.62, 3.27, 11.75], [-4.61, 2.18, 13.28], [-6.15, 1.09, 13.28], [-6.15, 0.0, 14.82], [-4.61, 3.26, 14.82], [-4.61, 2.18, 16.36], [-6.15, 1.09, 16.36], [-6.15, 0.0, 17.89], [-4.61, 3.26, 17.89], [-4.61, 2.18, 19.42], [-6.16, 1.09, 19.43], [-6.15, 4.35, 20.95], [-4.62, 3.29, 20.94], [-4.61, 2.23, 22.48], [-6.13, 1.09, 22.49], [-6.13, 4.32, 23.99], [-4.55, 3.36, 24.0], [-1.54, 1.95, 7.39], [-3.08, 1.13, 7.15], [-3.08, 0.0, 8.62], [-1.54, 3.29, 8.66], [-1.54, 2.17, 10.23], [-3.08, 1.08, 10.2], [-3.08, 0.0, 11.74], [-1.54, 3.27, 11.75], [-1.54, 2.18, 13.28], [-3.08, 1.09, 13.28], [-3.08, 0.0, 14.82], [-1.54, 3.26, 14.82], [-1.54, 2.18, 16.36], [-3.08, 1.09, 16.36], [-3.08, 0.0, 17.89], [-1.54, 3.26, 17.89], [-1.53, 2.18, 19.43], [-3.07, 1.1, 19.41], [-3.07, 0.02, 20.93], [-1.53, 3.29, 20.97], [-1.54, 2.22, 22.52], [-3.08, 1.17, 22.42], [-3.09, 0.12, 23.92], [-1.63, 3.34, 24.06], [-13.85, 1.95, 7.39], [-0.0, 1.13, 7.15], [-0.0, 0.0, 8.62], [-13.84, 3.29, 8.66], [-13.84, 2.17, 10.23], [-0.0, 1.08, 10.2], [-0.0, 0.0, 11.74], [-13.84, 3.27, 11.75], [-13.84, 2.18, 13.28], [0.0, 1.09, 13.28], [-15.38, 0.0, 14.82], [-13.84, 3.26, 14.82], [-13.84, 2.18, 16.36], [-15.38, 1.09, 16.36], [0.0, 0.0, 17.89], [-13.84, 3.26, 17.89], [-13.85, 2.18, 19.43], [-0.0, 1.09, 19.44], [-15.38, 0.02, 20.98], [-13.86, 3.26, 20.96], [-13.84, 2.19, 22.54], [-0.02, 1.11, 22.57], [-15.36, 4.23, 24.04], [-13.81, 3.29, 24.0], [-8.16, 3.1, 40.85], [-9.45, 0.93, 39.21], [-10.75, 3.1, 37.29], [-8.22, 3.1, 35.4], [-9.5, 0.93, 33.75], [-10.77, 3.1, 31.29], [-8.06, 3.09, 29.7], [-9.28, 0.57, 26.66], [-11.59, 1.94, 25.66], [-4.31, 0.92, 40.85], [-5.6, 3.11, 39.21], [-6.91, 0.93, 37.29], [-4.37, 0.93, 35.4], [-5.66, 3.1, 33.75], [-6.93, 0.92, 31.29], [-4.45, 1.05, 29.79], [-5.53, 3.26, 27.71], [-6.96, 1.82, 25.73], [-0.47, 3.1, 40.85], [-1.76, 0.93, 39.21], [-3.06, 3.1, 37.29], [-0.53, 3.1, 35.4], [-1.81, 0.93, 33.75], [-3.08, 3.1, 31.29], [-0.61, 2.98, 29.72], [-1.85, 0.78, 27.96], [-3.14, 2.21, 25.66], [-12.0, 0.92, 40.85], [-13.29, 3.11, 39.21], [-14.6, 0.93, 37.29], [-12.06, 0.93, 35.4], [-13.35, 3.1, 33.75], [-14.62, 0.92, 31.29], [-12.11, 0.91, 29.83], [-13.48, 3.23, 27.66], [-14.96, 1.03, 26.39]], "relaxed_positions_A": [[-10.77, 1.95, 7.39], [-12.31, 1.13, 7.15], [-12.31, 0.0, 8.62], [-10.77, 3.29, 8.66], [-10.77, 2.17, 10.23], [-12.31, 1.08, 10.2], [-12.31, 0.0, 11.74], [-10.77, 3.27, 11.75], [-10.77, 2.18, 13.28], [-12.3, 1.09, 13.28], [-12.3, 0.0, 14.82], [-10.77, 3.26, 14.82], [-10.77, 2.18, 16.36], [-12.3, 1.09, 16.36], [-12.3, 0.0, 17.89], [-10.77, 3.26, 17.89], [-10.77, 2.17, 19.43], [-12.31, 1.08, 19.43], [-12.32, 4.33, 20.95], [-10.76, 3.24, 20.97], [-10.77, 2.13, 22.49], [-12.31, 1.1, 22.45], [-12.33, 4.33, 23.93], [-10.84, 3.22, 24.02], [-7.69, 1.95, 7.39], [-9.23, 1.13, 7.15], [-9.23, 0.0, 8.62], [-7.69, 3.29, 8.66], [-7.69, 2.17, 10.23], [-9.23, 1.08, 10.2], [-9.23, 0.0, 11.74], [-7.69, 3.27, 11.75], [-7.69, 2.18, 13.28], [-9.23, 1.09, 13.28], [-9.23, 0.0, 14.82], [-7.69, 3.26, 14.82], [-7.69, 2.18, 16.36], [-9.23, 1.09, 16.36], [-9.23, 0.0, 17.89], [-7.69, 3.26, 17.89], [-7.7, 2.17, 19.43], [-9.23, 1.08, 19.45], [-9.23, 4.33, 21.0], [-7.69, 3.25, 20.99], [-7.69, 2.13, 22.52], [-9.23, 1.03, 22.6], [-9.24, 4.18, 24.15], [-7.63, 3.2, 24.05], [-4.62, 1.95, 7.39], [-6.15, 1.13, 7.15], [-6.15, 0.0, 8.62], [-4.62, 3.29, 8.66], [-4.62, 2.17, 10.23], [-6.15, 1.08, 10.2], [-6.15, 0.0, 11.74], [-4.62, 3.27, 11.75], [-4.61, 2.18, 13.28], [-6.15, 1.09, 13.28], [-6.15, 0.0, 14.82], [-4.61, 3.26, 14.82], [-4.61, 2.18, 16.36], [-6.15, 1.09, 16.36], [-6.15, 0.0, 17.89], [-4.61, 3.26, 17.89], [-4.62, 2.18, 19.42], [-6.16, 1.09, 19.43], [-6.15, 4.35, 20.96], [-4.62, 3.28, 20.94], [-4.62, 2.23, 22.49], [-6.13, 1.09, 22.49], [-6.14, 4.32, 24.0], [-4.57, 3.35, 24.02], [-1.54, 1.95, 7.39], [-3.08, 1.13, 7.15], [-3.08, 0.0, 8.62], [-1.54, 3.29, 8.66], [-1.54, 2.17, 10.23], [-3.08, 1.08, 10.2], [-3.08, 0.0, 11.74], [-1.54, 3.27, 11.75], [-1.54, 2.18, 13.28], [-3.08, 1.09, 13.28], [-3.08, 0.0, 14.82], [-1.54, 3.26, 14.82], [-1.54, 2.18, 16.36], [-3.08, 1.09, 16.36], [-3.08, 0.0, 17.89], [-1.54, 3.26, 17.89], [-1.53, 2.19, 19.44], [-3.07, 1.1, 19.42], [-3.08, 0.02, 20.95], [-1.54, 3.29, 20.99], [-1.55, 2.22, 22.55], [-3.08, 1.17, 22.44], [-3.11, 0.12, 23.95], [-1.65, 3.33, 24.1], [-13.85, 1.95, 7.39], [-0.0, 1.13, 7.15], [-0.0, 0.0, 8.62], [-13.84, 3.29, 8.66], [-13.84, 2.17, 10.23], [-0.0, 1.08, 10.2], [-0.0, 0.0, 11.74], [-13.84, 3.27, 11.75], [-13.84, 2.18, 13.28], [0.0, 1.09, 13.28], [-15.38, 0.0, 14.82], [-13.84, 3.26, 14.82], [-13.84, 2.18, 16.36], [-15.38, 1.09, 16.36], [0.0, 0.0, 17.89], [-13.84, 3.26, 17.89], [-13.85, 2.18, 19.44], [-0.0, 1.09, 19.45], [-15.38, 0.02, 21.0], [-13.86, 3.26, 20.97], [-13.85, 2.19, 22.55], [-0.03, 1.1, 22.59], [-15.36, 4.23, 24.08], [-13.81, 3.28, 24.04], [-8.05, 3.09, 40.92], [-9.34, 0.92, 39.29], [-10.65, 3.09, 37.36], [-8.11, 3.09, 35.48], [-9.4, 0.92, 33.83], [-10.67, 3.09, 31.36], [-8.02, 3.08, 29.78], [-9.29, 0.62, 26.66], [-11.61, 1.98, 25.66], [-4.21, 0.92, 40.92], [-5.5, 3.1, 39.29], [-6.8, 0.92, 37.36], [-4.27, 0.92, 35.48], [-5.56, 3.09, 33.83], [-6.82, 0.92, 31.36], [-4.34, 1.05, 29.85], [-5.43, 3.26, 27.65], [-6.96, 1.85, 25.73], [-0.36, 3.09, 40.92], [-1.65, 0.92, 39.29], [-2.96, 3.09, 37.36], [-0.42, 3.09, 35.48], [-1.71, 0.92, 33.83], [-2.98, 3.09, 31.36], [-0.51, 2.96, 29.79], [-1.82, 0.78, 27.94], [-3.19, 2.16, 25.68], [-11.9, 0.92, 40.92], [-13.19, 3.1, 39.29], [-14.5, 0.92, 37.36], [-11.96, 0.92, 35.48], [-13.25, 3.09, 33.83], [-14.51, 0.92, 31.36], [-12.01, 0.91, 29.9], [-13.51, 3.22, 27.79], [-14.91, 1.01, 26.44]], "largest_force_eV_per_A": 0.049}, "notes_on_the_results": {"warnings": ["Alone, the slab of SiC has states deep in its gap, as a face that isn't fully reconstructed does. Its bare levels, the dipole and the work may therefore be far from a real surface's, and so may the line-up where the crystals hardly bond.", "Sb₂Te has few states at its Fermi level, which its faces, strain or doping can therefore move, and it's calculated without spin–orbit coupling.", "The joined cell has rearranged, moving an atom of Sb in Sb₂Te by 1.5 Å, and another search could end elsewhere."]}, "run_times": ["structure search with the learned potential PET-MAD and D3 (156 atoms): 488 s on 16 vCPUs (AMD EPYC).", "r²SCAN+rVV10 potentials and edges of a bulk crystal in our DFT code (2 atoms): 6 s on 16 vCPUs (Intel Xeon).", "HSE06 band edges of a bulk crystal in our DFT code (2 atoms): 8 s on 16 vCPUs (Intel Xeon).", "r²SCAN+rVV10 relaxation of a slab in our DFT code, 5 runs (36 to 156 atoms): 51 to 702 s each on 16 vCPUs (AMD EPYC, Intel Xeon).", "r²SCAN+rVV10 single point of a slab in our DFT code, 2 runs (156 atoms): 361 to 672 s each on 60 vCPUs (AMD EPYC).", "r²SCAN+rVV10 single point of a slab in our DFT code, 3 runs (36 to 120 atoms): 129 to 213 s each on 16 vCPUs (Intel Xeon)."]}